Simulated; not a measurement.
{"reaction": "Rh(CH2CHCH2)3 + AlCl3 → Rh(CH2CHCH2)2Cl + Al(CH2CHCH2)Cl2", "what": "Exchange of ligands in the gas: CH2CHCH2 on Rh changes places with Cl on the Al of AlCl3.", "abbreviations": {"CH2CHCH2": "allyl"}, "about": "One reaction of two uncharged molecules in the gas. The first is a precursor for atomic layer or chemical vapour deposition, a fragment of one or the product of its earlier exchanges, and the other a co-reactant, etchant, by-product or radical that it may meet. Such reactions run where doses overlap, and are only analogues of those on a surface. The reaction was listed by rule, so the same pair may react faster in another way, and its molecules may never have been made. Each is taken as a monomer, though some, such as BH3 and many of Al's, dimerise. Formulas show which atoms are joined, and no multiple bonds.", "method": {"program": "PySCF 2.15.1, in Gaussian basis sets with density fitting. Elements beyond Kr have scalar-relativistic core potentials, and lighter ones no relativity.", "search": "The learned potential OrbMol-v2 searched each molecule's shapes, conformers and spins. It sought the path from random guesses with the bonds half made, and by drawing the free molecules together, and followed each saddle down on both sides. Isomers of one complex are taken to interconvert freely.", "structures": "The lowest few forms of each molecule and the lowest path's saddles were relaxed in ωB97X-D3(BJ), in def2-TZVP with def2-SVP on C and H. So were that path's intermediates, and the reactants' complex and the deepest one where the potential binds them by over 34 kJ/mol, in one whole spin. That functional also gave the harmonic vibrations (by finite differences), the dipoles, the Mayer bond orders and the Hirshfeld charges, whose free atoms are spherical, spin-restricted Hartree–Fock ones.", "energies": "Single points on those structures in def2-TZVPD, with no counterpoise correction. ωB97M-V is the main method, and each molecule has the spin that is lowest in it. Open shells are unrestricted, and so is a singlet saddle, pair's complex or molecule with a partly filled d shell, where ωB97X-D3(BJ) finds that lower. Those states were tested for stability only in that functional, from which the others start. The d⁰ molecules of Cr, Ru and Os were tested too, unless a doubt says otherwise, but are taken as open shells only where all four functionals prefer that by 8 kJ/mol or more, since exact exchange favours it. Other singlet molecules are restricted and untested. r²SCAN has no exact exchange, and usually puts barriers too low. Spin–orbit coupling is left out, but for the levels of free O, OH and halogen atoms, which are from separate first-order PBE0 runs in our DFT code.", "thermal_terms": "Ideal gases at 1 bar, of rigid rotors with unscaled harmonic vibrations, each in one conformer. The entropy of modes under about 100 cm⁻¹ is damped by Grimme's formula. All the methods share these terms.", "rates": "Transition-state theory from the free reactants over each saddle, with Eckart's tunnelling. That is in series with their meeting, as hard spheres 5 Å across, and with the products' parting, by detailed balance with such a meeting (or for a single product, with its falling apart at kT/h). They're forward rates, in the limit of high pressure, with any complex in a steady state. An error of 10 kJ/mol changes one eightfold at 300 °C. The shared entropies' error can be tenfold too, and isn't in the spread."}, "known_errors": ["Against measurements on small molecules, ωB97M-V missed three of our five marks. Its reaction enthalpies are off by 7 kJ/mol on average (8%) in 27 cases with no transition metal, which passed, and by 20 (24%) in 14 with one, which missed. Its 16 rates of abstraction are off threefold on average, which passed. Its 12 other rates are off twentyfold, and their changes between like cases by 106%, which missed. The worst are its only two of transition metals: Ti(NMe2)4 with NH3 is ten million times too slow, for no known reason, and Fe(CO)4 with H2, which changes spin, 20,000 times too fast. Its 20 activation energies are off by 7 kJ/mol (42%), which missed. In that order CCSD(T), which lacks that Ti case, is off by 6%, 16%, elevenfold, eightfold and 21%. Four more cases have no calculated rate. Nearly all the rates are of silanes and germanes, and none is of Mo, W, Ru, Rh or Ir, nor of an exchange between centres, a silylation, an addition to an oxo or a transfer of O.", "In 47 random cases with a rate, most of them small, a separate search from other random starts gave one over ten times higher in 1 (2%), by 300,000 times, and over ten times lower in 2.", "DFT refines only the potential's lowest saddle for a stage, unless that fails. "], "molecules": {"Rh(CH2CHCH2)3": {"spin": "singlet", "reacting_bonds": ["Rh–C 2.13 Å, order 0.49; summed over that group's 3 donor atoms, 1.77"], "charges_e": ["Rh +0.39"], "dipole_D": 0.42, "symmetry_number": 1}, "AlCl3": {"spin": "singlet", "reacting_bonds": ["Al–Cl 2.07 Å, order 1.27"], "charges_e": ["Al +0.54"], "dipole_D": 0.0, "symmetry_number": 6}, "Rh(CH2CHCH2)2Cl": {"search": "This form is from a further search, which started from a like molecule's form. It's 1 kJ/mol under the first search's in ωB97M-V, from which the path was sought.", "spin": "singlet", "reacting_bonds": ["Rh–Cl 2.35 Å, order 0.78"], "charges_e": ["Rh +0.38"], "dipole_D": 5.86, "symmetry_number": 1}, "Al(CH2CHCH2)Cl2": {"spin": "singlet", "reacting_bonds": ["Al–C 1.94 Å, order 1.01; summed over that group's 3 donor atoms, 1.52"], "charges_e": ["Al +0.48"], "dipole_D": 2.8, "symmetry_number": 1}}, "reaction_enthalpy_at_298_K_kJ_mol": {"ωB97M-V": 91.6, "PW6B95-D3(BJ)": 86.7, "PBE0-D3(BJ)": 89.3, "r²SCAN-D4": 94.9, "range": "8.2 kJ/mol, 9% of their mean size", "signs": "agree"}, "of_which_zero_point_kJ_mol": -5.1, "reaction_entropy_at_298_K_J_mol_K": 46.2, "ωB97M-V_reaction_free_energy_at_1_bar_kJ_mol": {"100 °C": 74.9, "200 °C": 71.1, "300 °C": 67.5, "400 °C": 63.9}, "paths": [{"whole_spin": "singlet", "tries": 116, "path": "The lowest found. A lower one may exist.", "stages": [{"saddle_between": "the reactants' complex and an intermediate with both the old and the new bonds, by descents on the potential, whose saddle is like this one", "imaginary_mode_cm-1": "53i", "enthalpy_over_the_free_reactants_at_298_K_kJ_mol": {"ωB97M-V": -55.1, "PW6B95-D3(BJ)": -61.3, "PBE0-D3(BJ)": -56.5, "r²SCAN-D4": -49.6, "range": "11.7 kJ/mol, 21% of their mean size", "signs": "agree"}, "of_which_zero_point_kJ_mol": 5.0, "entropy_at_298_K_J_mol_K": -189.1, "parting": ["Rh–C 2.29 Å, order 0.41; summed over that group's 3 donor atoms, 0.98", "Al–Cl 2.15 Å, order 1.00"], "forming": ["Rh–Cl 3.57 Å, order 0.05", "Al–C 2.05 Å, order 0.75"], "charge_on_the_first_reactants_atoms_e": 0.44, "structure_Å": "Rh 0.00 0.00 0.00; C 0.14 0.82 1.90; H 0.91 0.29 2.46; H 0.20 1.91 1.97; C -1.17 0.23 1.78; H -2.06 0.85 1.63; C -1.23 -1.14 1.53; H -2.16 -1.58 1.17; H -0.50 -1.81 1.98; C 0.03 -2.56 -1.11; H -0.35 -3.19 -0.29; H 0.30 -3.22 -1.96; C 1.22 -1.79 -0.75; H 1.81 -1.42 -1.59; C 1.69 -1.51 0.52; H 2.63 -0.96 0.64; H 1.34 -2.06 1.39; C -1.11 1.65 -0.83; H -1.79 2.24 -0.22; H -1.56 1.16 -1.70; C 0.27 1.97 -0.84; H 0.66 2.72 -0.15; C 1.15 1.09 -1.48; H 0.83 0.60 -2.41; H 2.23 1.20 -1.33; Al -1.60 -1.98 -2.21; Cl -0.87 -0.71 -3.78; Cl -3.22 -1.00 -1.19; Cl -2.30 -3.85 -2.95"}, {"no_barrier": "On the potential the free products can fall together into an intermediate with both the old and the new bonds with no barrier. ωB97X-D3(BJ) single points at 25 places on that approach, from +8 to -205 kJ/mol over those molecules in their lowest spins, show none over 4 kJ/mol, though one between two of them wouldn't show, and that functional and basis tend to bind more than ωB97M-V does."}], "lowest_complexes_found": [{"what": "the products' complex", "enthalpy_over_the_free_reactants_at_298_K_kJ_mol": {"ωB97M-V": -103.0, "PW6B95-D3(BJ)": -102.4, "PBE0-D3(BJ)": -98.5, "r²SCAN-D4": -86.2, "range": "16.8 kJ/mol, 17% of their mean size", "signs": "agree"}, "entropy_at_298_K_J_mol_K": -160.5, "parting": ["Rh–C 4.63 Å, order 0.00", "Al–Cl 2.22 Å, order 0.74"], "forming": ["Rh–Cl 2.51 Å, order 0.43", "Al–C 1.95 Å, order 1.00; summed over that group's 3 donor atoms, 1.09"], "other_bonds_between_the_two": ["Rh–Cl 2.51 Å, order 0.43"], "charge_on_the_first_reactants_atoms_e": 0.2}, {"what": "an intermediate with both the old and the new bonds", "enthalpy_over_the_free_reactants_at_298_K_kJ_mol": {"ωB97M-V": -102.3, "PW6B95-D3(BJ)": -100.9, "PBE0-D3(BJ)": -101.4, "r²SCAN-D4": -93.8, "range": "8.5 kJ/mol, 9% of their mean size", "signs": "agree"}, "entropy_at_298_K_J_mol_K": -177.8, "parting": ["Rh–C 2.35 Å, order 0.42; summed over that group's 3 donor atoms, 0.72", "Al–Cl 2.23 Å, order 0.72"], "forming": ["Rh–Cl 2.47 Å, order 0.48", "Al–C 1.98 Å, order 0.91; summed over that group's 3 donor atoms, 0.95"], "charge_on_the_first_reactants_atoms_e": 0.33}, {"what": "the reactants' complex", "enthalpy_over_the_free_reactants_at_298_K_kJ_mol": {"ωB97M-V": -74.3, "PW6B95-D3(BJ)": -77.4, "PBE0-D3(BJ)": -82.6, "r²SCAN-D4": -81.0, "range": "8.3 kJ/mol, 11% of their mean size", "signs": "agree"}, "entropy_at_298_K_J_mol_K": -163.2, "parting": ["Rh–C 2.13 Å, order 0.50; summed over that group's 3 donor atoms, 1.42", "Al–Cl 2.12 Å, order 1.11"], "forming": ["Rh–Cl 4.98 Å, order 0.00", "Al–C 2.13 Å, order 0.55; summed over that group's 3 donor atoms, 0.64"], "charge_on_the_first_reactants_atoms_e": 0.4}]}], "rates": {"°C": [100, 200, 300, 400], "log10_rate_constant_cm3_per_molecule_and_s": {"ωB97M-V": [-20.1, -17.4, -15.7, -14.5], "PW6B95-D3(BJ)": [-19.4, -16.9, -15.2, -14.1], "PBE0-D3(BJ)": [-19.8, -17.2, -15.5, -14.3], "r²SCAN-D4": [-20.6, -17.8, -16.0, -14.7], "range": [1.2, 0.9, 0.8, 0.6]}, "ωB97M-V_log10_chance_per_collision": [-10.5, -7.9, -6.2, -5.0], "ωB97M-V_limited_at_300_°C_by": "the products' parting, so this is only a ceiling, and the need to line up can make the real rate far lower", "ωB97M-V_tunnelling_factor_at_the_highest_saddle": [1.0, 1.0, 1.0, 1.0]}, "doubts": ["Some of these results are doubtful; see the notes after them."], "notes_on_the_results": {"doubts": ["Its highest saddle lies below the free reactants in electronic energy, where transition-state theory overstates the rate. No barrier was sought on the way into the complex before it."]}, "run_times": ["search over shapes, conformers and spins, with the learned potential OrbMol-v2 (25 atoms): 241 s on 16 vCPUs (AMD EPYC).", "ωB97X-D3(BJ) relaxations and vibrations, and single points in four functionals, in PySCF, 3 runs (11 to 25 atoms): 300 to 2,402 s each on 8 vCPUs (AMD EPYC, Intel Xeon).", "search over shapes, conformers and spins, with the learned potential OrbMol-v2, 3 runs (4 to 18 atoms): 13 to 105 s each on 4 vCPUs (AMD EPYC, Intel Xeon).", "ωB97X-D3(BJ) relaxations and vibrations, and single points in four functionals, in PySCF (4 atoms): 68 s on 4 vCPUs (AMD EPYC).", "search for a reaction's path, with the learned potential OrbMol-v2 (29 atoms): 1,167 s on 16 vCPUs (AMD EPYC).", "ωB97X-D3(BJ) saddle search and vibrations, and single points in four functionals, in PySCF (29 atoms): 5,381 s on 16 vCPUs (AMD EPYC).", "ωB97X-D3(BJ) single points along a path, in PySCF (29 atoms): 1,854 s on 16 vCPUs (AMD EPYC).", "ωB97X-D3(BJ) relaxation of a complex, its vibrations, and single points in four functionals, in PySCF, 3 runs (29 atoms): 6,162 to 9,599 s each on 16 vCPUs (AMD EPYC).", "ωB97X-D3(BJ) relaxations and vibrations, and single points in four functionals, in PySCF (18 atoms): 828 s on 16 vCPUs (AMD EPYC)."]}